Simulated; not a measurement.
{"formula": "La2Mo2C3", "space_group": "P2_1/c", "property": "Bader charges", "method": {"name": "r²SCAN, with Bader's analysis of the density", "program": "our DFT code", "known_error": "In our tests on over 100 crystals, our DFT code's and VASP's mean charges of an element differed by 0.01 e in the median, and by about 0.3 e at most, in perchlorates, where our DFT code's match a calculation with all the electrons."}, "notes": ["Sites are numbered by element in the order of the structure's list, and are given only where an element's atoms differ by 0.05 e or more.", "A Bader charge is not an oxidation state: in a salt it's usually smaller, and in an alloy it also counts how the atoms share the space.", "Our own script averages the atoms' charges, and gives any maximum of the density on a bond between two like atoms of a non-metal or metalloid to those atoms.", "Electrons between the atoms, as in an electride, count as an atom's unless the density has a maximum there."], "caution": "The crystal's structure or ground state is in some doubt; see the notes after the results.", "structure": {"cell": {"a": 5.977, "b": 6.774, "c": 12.31, "beta": 112.96}, "sites": [["La", "4e", 0.1623, 0.208, 0.0928], ["La", "4e", 0.2313, 0.0017, 0.3654], ["Mo", "4e", 0.3183, 0.742, 0.1648], ["Mo", "4e", 0.3301, 0.0117, 0.8799], ["C", "4e", 0.0167, 0.1385, 0.8516], ["C", "4e", 0.3848, 0.6962, 0.5139], ["C", "4e", 0.4655, 0.0208, 0.7442]], "relaxed_in": "r²SCAN", "starting_structure": "a guess, made by putting other elements into another crystal's structure, and relaxing or resizing it with learned potentials"}, "values": {"mean_charges_e": {"La": 1.42, "Mo": 1.0, "C": -1.61}, "charges_of_unlike_sites_e": {"Mo1": 0.94, "Mo2": 1.05}, "mean_basin_volumes_Å3": {"La": 21.3, "Mo": 15.3, "C": 13.9}}, "ground_state": {"method": "r²SCAN", "program": "our DFT code", "energy_above_hull_meV_per_atom": 0, "magnetic_order": "none"}, "notes_on_the_results": {"notes": ["The remaining notes are on the crystal's structure and ground state.", "Learned potentials relaxed some other structures of this formula and put them higher, and DFT didn't calculate them, so one may still be lower."]}, "run_times": {"this_property": ["Our DFT code, r²SCAN single point with Bader charges (28 atoms, 210 k-points): 43 s on 16 vCPUs (AMD EPYC)."]}}